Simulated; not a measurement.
{"formula": "Au2InSb", "space_group": "P-6m2", "property": "Bader charges", "method": {"name": "r²SCAN, with Bader's analysis of the density", "program": "our DFT code", "known_error": "In our tests on over 100 crystals, our DFT code's and VASP's mean charges of an element differed by 0.01 e in the median, and by about 0.3 e at most, in perchlorates, where our DFT code's match a calculation with all the electrons."}, "notes": ["A Bader charge is not an oxidation state: in a salt it's usually smaller, and in an alloy it also counts how the atoms share the space.", "Our own script averages the atoms' charges, and gives any maximum of the density on a bond between two like atoms of a non-metal or metalloid to those atoms.", "Electrons between the atoms, as in an electride, count as an atom's unless the density has a maximum there.", "The values leave out spin–orbit coupling."], "caution": "The crystal's structure or ground state is in some doubt; see the notes after the results.", "structure": {"cell": {"a": 4.352, "c": 5.586}, "sites": [["Au", "2g", 0, 0, 0.2479], ["In", "1c", "1/3", "2/3", 0], ["Sb", "1f", "2/3", "1/3", 0.5]], "relaxed_in": "r²SCAN", "starting_structure": "a guess, made by putting other elements into another crystal's structure, and relaxing or resizing it with learned potentials"}, "values": {"mean_charges_e": {"Au": -0.59, "In": 0.81, "Sb": 0.37}, "mean_basin_volumes_Å3": {"Au": 23.3, "In": 20.0, "Sb": 25.0}}, "ground_state": {"method": "r²SCAN", "program": "our DFT code", "energy_above_hull_meV_per_atom": 0, "magnetic_order": "none"}, "notes_on_the_results": {"notes": ["The remaining notes are on the crystal's structure and ground state.", "Learned potentials relaxed some other structures of this formula and put them higher, and DFT didn't calculate them, so one may still be lower."]}, "run_times": {"this_property": ["Our DFT code, r²SCAN single point with Bader charges (4 atoms, 2,700 k-points): 27 s on 4 vCPUs (AMD EPYC)."]}}